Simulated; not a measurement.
{"formula": "Zr8Ni3Ag", "space_group": "P4/mmm", "property": "magnetic ground state among collinear orders", "method": {"name": "r²SCAN", "program": "dft", "known_error": "On metals of V to Ni other than oxides and halides in our tests, it told rightly whether a magnet has a net moment or is an antiferromagnet in 82 of 96, made strong magnets' net moments 14% too large on average, and gave moments to 13 of 22 that have no magnetic order. Its competing phases and elements may have used any of our builds. Put on one zero, their energies agreed within 0.13 meV per atom in nine of ten, but about one magnetic run in fifty ended in another state."}, "notes": ["The moments are spins alone, and a site's is that within a sphere whose radius is about 0.4 of its atom's shortest bond.", "A label such as Ni1 counts that element's sites, in the structure's order.", "Plain r²SCAN's moments in the antiferromagnetic metals that we tested were about right where the measured ones are large, but 1 to 2 μB too high where those are about 2 μB or less. Plain r²SCAN also gives moments, small or large, to many metals that have no magnetic order."], "caution": "Some of these results are doubtful; see the notes after them.", "values": {"magnetic_order": "antiferromagnetic", "kind_of_order_is_decided_in_this_method": false, "net_moment_μB_per_formula_unit": 0.0, "site_moments_μB": {"Ni1": [0.31, -0.31], "Ni2": [0.24, -0.24]}, "list_of_orders": [{"order": "the ground state's order (spins opposed in all of the Ni1–Ni1 pairs at 3.24 Å and all of the Ni2–Ni2 pairs at 11.32 Å)", "energy_meV_per_magnetic_atom": -3.6}, {"order": "spins opposed in all of the Ni1–Ni1 pairs at 3.24 Å and none of the Ni2–Ni2 pairs at 11.32 Å", "energy_meV_per_magnetic_atom": -3.1}, {"order": "no moments", "energy_meV_per_magnetic_atom": 0}]}, "structure": {"cell": {"a": 3.231, "c": 22.062}, "sites": [["Zr", "2g", 0, 0, 0.1686], ["Zr", "2g", 0, 0, 0.314], ["Zr", "2h", 0.5, 0.5, 0.0727], ["Zr", "2h", 0.5, 0.5, 0.41], ["Ni", "1a", 0, 0, 0], ["Ni", "2h", 0.5, 0.5, 0.2423], ["Ag", "1b", 0, 0, 0.5]], "relaxed_in": "r²SCAN", "starting_structure": "a guess, made by putting other elements into another crystal's structure, and relaxing or resizing it with learned potentials"}, "ground_state": {"method": "r²SCAN", "program": "dft", "energy_above_hull_meV_per_atom": 47}, "notes_on_the_results": {"notes": ["By their coarse meshes of k-points, the list's energies can be several meV off.", "The magnetic order is undecided, since the lowest states are too close to rank with confidence. The values are for one of them. Spins are opposed in all of the Ni1–Ni1 pairs at 3.23 Å and in all of the Ni2–Ni2 pairs at 3.23 Å. The spins form (112) layers 1.1 Å apart, two up and two down. Only some starts reach its moments, and DFT often gives such a metal moments that the real one lacks, so this one's may not be real.", "This is the lowest state found from 11 collinear starts. The list's distances and energies, per Ni, are from rougher runs with fewer k-points, on the structure relaxed from parallel spins. With the two compared states relaxed and with the full k-points, this state lies 3.6 meV per Ni below the state without moments."]}}